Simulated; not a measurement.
{"material": "I4/mmm Mn₂Au(001) on P-3m1 BaMg₂As₂(0001)", "family": "metals on semiconductors and insulators", "design": {"substrate": "BaMg2As2", "film": "Mn2Au", "fit": 1}, "method": "One abrupt interface between two stoichiometric slabs in vacuum, at 0 K, with the film strained to the substrate. Indices are on the axes of each space group's standard setting. Each crystal was relaxed beforehand in r²SCAN+rVV10 in VASP. The learned potential PET-MAD ranked its faces and endings, and with D3 chose the arrangement, and but for magnetic metals and some other magnets set the film's thinning and inner displacements and each slab's far face, which DFT holds as they are. r²SCAN+rVV10 in our DFT code (PAW, 480 eV, dipole correction) relaxed up to 6 Å on each side of the interface, and the same atoms of each slab alone, for up to three pairs of endings. The values are those of the pair with the highest work of separation less the cost of its two cuts, which is the potential's less what the bare slabs gain in DFT. Band edges are those of the unstrained bulk crystals in HSE06, plus any spin–orbit shift from r²SCAN in VASP, lined up by the atoms' potentials in each slab's middle, and followed to the interface along any field there.", "check_against_measurements": {"summary": "The barriers were compared with published measurements on 249 pairs, whatever face was measured and with a pair's two barriers related by its measured gap, and were 0.45 eV off for electrons and 0.53 for holes (root mean square), with the largest misses on wide gaps. Their differences between two substrates under one metal beat predicting none, though for electrons only narrowly without the gaps of over 5 eV, but those between two metals on one substrate didn't: they were 0.44 eV off against 0.38, though 70% of those measured at 0.2 eV or more had the right sign. The works were compared with those of 62 pairs, mostly from liquid drops on ceramics or glass and then raised by 28% (the median by which the solid metals' calculated surface energies exceed their liquids' measured surface tensions), and were 0.76 J/m² too high on average, most of all on nitrides, SiC and diamond, and their differences were worse than predicting none (1.04 against 0.54 J/m²). The dipole is unchecked. Where two metals' barriers were calculated to differ by 0.65 eV or more, the measured difference was typically a third of that, so a ranking of metals is the calculation's, and may not hold in real contacts. The 25 electron barriers that were calculated at 0.6 eV or less, with 1.5 eV or more for holes, were 0.5 eV too low on average. About a fifth of the library was added after this comparison: most of its magnets, ordered alloys and semimetals, every crystal of over 24 atoms, and those with Pr, Nd or a noble gas. Eleven electron barriers with those metals, seven of them Cr's, were then 0.77 eV off, or 0.43 without Cr on BN, which was 2.2 eV too low. Three more were stopped unfinished.", "properties": {"electron barrier": {"bar": "missed, with an error in a change of substrate of 0.63 eV, against a bar of 0.40 and 1.31 for predicting no change", "least_change_taken_as_resolved": "0.65 eV"}, "hole barrier": {"bar": "missed, with an error in a change of substrate of 0.80 eV, against a bar of 0.40 and 1.71 for predicting no change", "least_change_taken_as_resolved": "0.8 eV"}}, "failed": {"a barrier's change between two metals on one substrate": "an error of 0.44 eV, against a bar of 0.40 and 0.38 for predicting no change", "work of separation": "an error in a change of 1.04 J/m², against a bar of 0.45 and 0.54 for predicting no change"}}, "known_limit": "Against measurements of liquid metals on crystals with a gap, this method's works of separation did worse than predicting no change. They are those of ideal, clean faces, and can be many times the measured ones, above all on diamond, SiC and nitrides.", "warnings": ["r²SCAN often makes a magnetic metal's moments too large, as it may Mn₂Au's.", "Nothing tests how far the two crystals would react in time, or whether this interface could be grown. Other faces, endings or oxygen contents can give very different values."], "substrate": {"formula": "BaMg2As2", "space_group": "P-3m1", "lattice_lengths_A": [4.468, 4.468, 7.729], "face": "(0001)", "cells_in_the_ending": 1, "outer_planes_before_relaxing": "Mg, As at 0.8 Å, Ba at 2.9 Å", "on_the_relaxed_bare_face": "each element's outermost atom lies at a depth of 0.0 Å for Mg, 0.6 Å for As and 2.8 Å for Ba", "hse06_gap_eV": 1.57, "r2scan_rvv10_gap_without_spin_orbit_coupling_eV": 1.4, "spin_orbit_coupling_included": true, "bare_ionisation_energy_eV": 4.26, "bare_electron_affinity_eV": 2.69}, "film": {"formula": "Mn2Au", "space_group": "I4/mmm", "lattice_lengths_A": [3.306, 3.306, 8.453], "face": "(001)", "cells_in_the_ending": 1, "outer_planes_before_relaxing": "Au, Mn at 1.4 Å, Mn at 2.8 Å", "on_the_relaxed_bare_face": "each element's outermost atom lies at a depth of 0.0 Å for Au and 1.4 Å for Mn", "space_group_note": "The group is that without the spins. The cell was relaxed in a magnetic order of lower symmetry.", "note": "The lattice lengths are the unstrained crystal's, and the bare levels the strained film's.", "bare_work_function_eV": 4.67}, "fit": "5 cells of Mn₂Au(001) on 3 of BaMg₂As₂(0001), with [1-10] along [11-20], in 51.9 Å² and 90 atoms; the film is strained by −0.7% and −4.4% in the plane and +2.8% along its normal", "values": {"electron_barrier_eV": 0.46, "hole_barrier_eV": 1.12, "work_of_separation_J_per_m2": 1.48, "shortest_distance_across_A": 2.62, "interface_dipole_eV": 1.52}, "standard_errors": {}, "definitions": {"electron_barrier_eV": "The substrate's conduction edge less the Fermi level.", "hole_barrier_eV": "The Fermi level less the substrate's valence edge.", "work_of_separation_J_per_m2": "The energy to part the interface into two relaxed slabs, with the film still strained.", "shortest_distance_across_A": "The shortest distance between an atom of the substrate and one of the film.", "interface_dipole_eV": "How far joining raises the film's levels against the substrate's, from where a common vacuum level puts them."}, "search": ["the learned potential PET-MAD, with D3's dispersion, relaxed 32 placings of 2 pairs of endings, and has a work of separation of 1.52 J/m² for this one", "BaMg₂As₂ ends, before relaxing and in one cell of its face, in Mg, As at 0.8 Å, Ba at 2.9 Å", "Mn₂Au ends, before relaxing and in one cell of its face, in Au, Mn at 1.4 Å, Mn at 2.8 Å", "the potential has no spin, and was given V in place of Mn", "in the search, magnetic Mn₂Au kept its bulk's structure throughout"], "other_endings": ["in the same DFT with Mn₂Au ending in Mn, Mn at 1.4 Å, Au at 2.8 Å, which ranks 0.38 J/m² behind: electron barrier 0.18 eV, hole barrier 1.39 eV, dipole +1.00 eV and work of separation 1.08 J/m², with a bare work function of 3.87 eV for Mn₂Au and Mn–As nearest across (its joined cell's furthest atom, of As, moved 2.96 Å; less sure, for a rearranged joined cell)"], "bonding": "shortest distance across 2.62 Å (Au–Mg, the film's atom first); contacts within 1.17 times their covalent radii and 0.7 Å of both atoms' shortest: Au–Mg 13.5 per nm² at 2.62–3.06 Å, Au–As 5.8 per nm² at 2.80–2.93 Å", "magnetism": ["bulk Mn₂Au is antiferromagnetic, with 4.0 µB on Mn, which came lowest from 8 collinear starts in VASP's r²SCAN before it was relaxed, by 216 meV for each magnetic atom; longer and non-collinear orders weren't tried, and the real crystal's may differ", "in our DFT code's spheres, which differ from VASP's, its magnetic atoms nearest the interface have 3.9 to 4.0 µB on Mn, against 3.9 µB on Mn at the bare face; inside the slab they have 3.9 µB on Mn", "Mn₂Au's cells are counted as magnetic ones, and its slab's moments needn't cancel", "with spins started as in the bulk, the joined cell has −0.5 µB, and its parts −1.4"], "moments_of_the_structures_atoms_bohr_magnetons": [0.0, 0.0, 0.0, 0.0, 0.0, 0.0, 0.0, 0.0, 0.0, 0.0, 0.0, 0.0, 0.0, 0.05, -0.01, 0.0, 0.0, 0.0, 0.0, 0.0, 0.0, 0.0, 0.0, 0.0, 0.0, 0.0, 0.0, 0.0, 0.04, -0.01, 0.0, 0.0, 0.0, 0.0, 0.0, 0.0, 0.0, 0.0, 0.0, 0.0, 0.0, 0.0, 0.0, 0.04, -0.01, -4.15, 3.93, 0.01, -3.87, 3.91, 0.0, -3.84, 4.0, 0.11, -4.15, 3.93, 0.01, -3.87, 3.9, 0.01, -3.8, 3.87, 0.11, -4.15, 3.93, 0.01, -3.87, 3.91, 0.01, -3.89, 3.87, 0.09, -4.15, 3.93, 0.01, -3.87, 3.91, 0.01, -3.84, 3.86, 0.1, -4.15, 3.93, 0.01, -3.87, 3.91, 0.01, -3.88, 3.98, 0.09], "structure": {"cell_A": [[4.468, 0.0, 0.0], [-2.234, 11.608, 0.0], [0.0, 0.0, 48.0]], "symbols": "Mg As Ba As Mg Mg As Ba As Mg Mg As Ba As Mg Mg As Ba As Mg Mg As Ba As Mg Mg As Ba As Mg Mg As Ba As Mg Mg As Ba As Mg Mg As Ba As Mg Mn Mn Au Mn Mn Au Mn Mn Au Mn Mn Au Mn Mn Au Mn Mn Au Mn Mn Au Mn Mn Au Mn Mn Au Mn Mn Au Mn Mn Au Mn Mn Au Mn Mn Au Mn Mn Au Mn Mn Au", "substrate_atoms": 45, "positions_from_the_learned_potential_A": [[2.23, 1.29, 6.63], [-0.0, 2.58, 7.21], [0.0, 0.0, 9.4], [2.23, 1.29, 11.51], [0.0, 2.58, 12.31], [2.23, 1.29, 14.21], [0.0, 2.58, 15.0], [0.0, 0.0, 17.12], [2.23, 1.29, 19.24], [0.0, 2.58, 20.04], [2.23, 1.29, 21.94], [0.0, 2.58, 22.73], [0.01, 0.01, 24.82], [2.44, 1.32, 27.0], [0.37, 2.64, 27.75], [-0.0, 5.16, 6.63], [2.23, 6.45, 7.21], [2.24, 3.87, 9.4], [0.0, 5.16, 11.51], [2.23, 6.45, 12.31], [0.0, 5.16, 14.21], [2.23, 6.45, 15.0], [2.23, 3.87, 17.12], [0.0, 5.16, 19.24], [2.23, 6.45, 20.04], [0.0, 5.16, 21.94], [2.23, 6.45, 22.73], [2.27, 3.85, 24.79], [-0.01, 5.13, 26.9], [2.15, 6.36, 27.6], [2.23, 9.03, 6.63], [-0.0, 10.32, 7.21], [0.0, 7.74, 9.4], [2.23, 9.03, 11.51], [0.0, 10.32, 12.31], [2.23, 9.03, 14.21], [0.0, 10.32, 15.0], [0.0, 7.74, 17.12], [2.23, 9.03, 19.24], [0.0, 10.32, 20.04], [2.23, 9.03, 21.94], [0.0, 10.32, 22.73], [-0.06, 7.75, 24.83], [2.07, 9.01, 27.06], [-0.22, 10.38, 27.65], [1.02, 4.93, 41.37], [3.25, 4.93, 39.96], [1.02, 4.93, 38.49], [3.25, 4.93, 37.02], [1.02, 4.93, 35.61], [3.25, 4.93, 34.14], [1.02, 4.93, 32.68], [3.25, 4.93, 31.26], [1.02, 4.93, 29.8], [1.02, 9.57, 41.37], [-1.22, 9.57, 39.96], [1.02, 9.57, 38.49], [-1.22, 9.57, 37.02], [1.02, 9.57, 35.61], [-1.22, 9.57, 34.14], [1.02, 9.57, 32.68], [-1.22, 9.57, 31.26], [1.02, 9.57, 29.8], [-1.22, 7.25, 41.37], [1.02, 7.25, 39.96], [-1.22, 7.25, 38.49], [1.02, 7.25, 37.02], [-1.22, 7.25, 35.61], [1.02, 7.25, 34.14], [-1.22, 7.25, 32.68], [1.02, 7.25, 31.26], [-1.22, 7.25, 29.8], [3.25, 2.6, 41.37], [1.02, 2.6, 39.96], [3.25, 2.6, 38.49], [1.02, 2.6, 37.02], [3.25, 2.6, 35.61], [1.02, 2.6, 34.14], [3.25, 2.6, 32.68], [1.02, 2.6, 31.26], [3.25, 2.6, 29.8], [1.02, 0.28, 41.37], [3.25, 0.28, 39.96], [1.02, 0.28, 38.49], [3.25, 0.28, 37.02], [1.02, 0.28, 35.61], [3.25, 0.28, 34.14], [1.02, 0.28, 32.68], [3.25, 0.28, 31.26], [1.02, 0.28, 29.8]], "relaxed_positions_A": [[2.23, 1.29, 6.63], [-0.0, 2.58, 7.21], [0.0, 0.0, 9.4], [2.23, 1.29, 11.51], [0.0, 2.58, 12.31], [2.23, 1.29, 14.21], [0.0, 2.58, 15.0], [0.0, 0.0, 17.12], [2.23, 1.29, 19.24], [0.0, 2.58, 20.04], [2.23, 1.29, 21.94], [0.0, 2.58, 22.73], [0.02, 0.02, 24.91], [2.4, 1.32, 27.17], [0.33, 2.7, 27.87], [-0.0, 5.16, 6.63], [2.23, 6.45, 7.21], [2.24, 3.87, 9.4], [0.0, 5.16, 11.51], [2.23, 6.45, 12.31], [0.0, 5.16, 14.21], [2.23, 6.45, 15.0], [2.23, 3.87, 17.12], [0.0, 5.16, 19.24], [2.23, 6.45, 20.04], [0.0, 5.16, 21.94], [2.23, 6.45, 22.73], [2.28, 3.85, 24.86], [0.06, 5.17, 26.94], [2.23, 6.41, 27.7], [2.23, 9.03, 6.63], [-0.0, 10.32, 7.21], [0.0, 7.74, 9.4], [2.23, 9.03, 11.51], [0.0, 10.32, 12.31], [2.23, 9.03, 14.21], [0.0, 10.32, 15.0], [0.0, 7.74, 17.12], [2.23, 9.03, 19.24], [0.0, 10.32, 20.04], [2.23, 9.03, 21.94], [0.0, 10.32, 22.73], [-0.06, 7.75, 24.87], [2.02, 9.03, 27.05], [-0.27, 10.32, 27.83], [1.02, 4.92, 41.3], [3.25, 4.92, 39.89], [1.02, 4.92, 38.42], [3.25, 4.92, 36.95], [1.02, 4.92, 35.54], [3.22, 4.91, 34.06], [0.95, 4.92, 32.58], [3.11, 4.89, 31.12], [0.84, 4.96, 29.64], [1.02, 9.56, 41.3], [-1.22, 9.56, 39.89], [1.02, 9.56, 38.42], [-1.22, 9.56, 36.95], [1.02, 9.56, 35.54], [-1.17, 9.58, 34.07], [1.12, 9.54, 32.59], [-1.0, 9.65, 31.2], [1.31, 9.42, 29.73], [-1.22, 7.24, 41.3], [1.02, 7.24, 39.89], [-1.22, 7.24, 38.42], [1.02, 7.24, 36.95], [-1.22, 7.24, 35.54], [1.04, 7.23, 34.09], [-1.17, 7.24, 32.64], [1.12, 7.19, 31.24], [-1.09, 7.32, 29.9], [3.25, 2.6, 41.3], [1.02, 2.6, 39.89], [3.25, 2.6, 38.42], [1.02, 2.6, 36.95], [3.25, 2.6, 35.54], [0.97, 2.61, 34.08], [3.16, 2.59, 32.59], [0.84, 2.69, 31.21], [3.03, 2.47, 29.79], [1.02, 0.28, 41.3], [3.25, 0.28, 39.89], [1.02, 0.28, 38.42], [3.25, 0.28, 36.95], [1.02, 0.28, 35.54], [3.26, 0.27, 34.07], [1.02, 0.31, 32.59], [3.26, 0.17, 31.17], [1.0, 0.39, 29.77]], "largest_force_eV_per_A": 0.07}, "run_times": ["structure search with the learned potential PET-MAD and D3 (90 atoms): 101 s on 16 vCPUs (Intel Xeon).", "r²SCAN+rVV10 potentials and edges of a bulk crystal in our DFT code (5 atoms): 4 s on 16 vCPUs (AMD EPYC).", "HSE06 band edges of a bulk crystal in our DFT code (5 atoms): 6 s on 16 vCPUs (AMD EPYC).", "r²SCAN+rVV10 relaxation of a slab in our DFT code, 5 runs (45 to 90 atoms): 42 to 3,207 s each on 16 vCPUs (Intel Xeon).", "r²SCAN+rVV10 single point of a slab in our DFT code, 2 runs (90 atoms): 269 to 457 s each on 60 vCPUs (Intel Xeon).", "r²SCAN+rVV10 single point of a slab in our DFT code, 3 runs (45 atoms): 68 to 231 s each on 16 vCPUs (Intel Xeon)."]}